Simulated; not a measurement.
{"series": "Pairs of a vacancy of O with a defect on a site of Hf in zircon-type HfSiO4, at the charge +2", "what_changes": "the partner", "about": "These values are gathered from the members' own records, and the series may have further members that aren't given here. A pair of members is compared in the methods that have both. The methods disagree on it if two put it in opposite orders, each by more than any stated margin, and it's otherwise too close to tell if one is within that margin. Signs are counted likewise. A percentage is null where the mean size is within the margin. Agreement between methods doesn't show that they're right.", "quantities": [{"quantity": "the relaxation volume with the Fermi level tied to the conduction band's edge, in Å³", "methods_and_checks": ["Plane-wave PAW DFT, from supercells' stresses, with each method on its own lattice. Against measurements, and as a share of their mean size, HSE06 missed the volumes of 12 dopants in Si, Ge, GaAs and diamond by 20% on average, the pressure shifts of 16 levels in Si, Ge, GaAs and InP by 19%, and the traceless dipoles of 6 defects in Si and diamond by 26%, with every clear sign right. Most of those levels' shifts are largely the band's own. No other host was checked, and so no oxide or nitride."], "members": [{"member": "Si on a site of Hf", "HSE06": -2.3, "DD-r²SCAN": -2.8, "r²SCAN": -2.6}, {"member": "Ti on a site of Hf", "HSE06": 4.7, "DD-r²SCAN": 4.4, "r²SCAN": 4.9}], "agreement": {"margin": 0.7, "all methods": {"on_each_member's_sign": {"agree": 2, "disagree": 0}, "on_each_pair's_order": {"agree": 1, "disagree": 0}}, "DD-r²SCAN against HSE06": {"on_each_member's_sign": {"agree": 2, "disagree": 0}, "on_each_pair's_order": {"agree": 1, "disagree": 0}, "mean_difference": -0.4, "mean_absolute_difference_as_percent_of_the_mean_size": 11.4, "mean_absolute_difference_in_changes_between_members_as_percent_of_their_mean_size": 2.9}, "r²SCAN against HSE06": {"on_each_member's_sign": {"agree": 2, "disagree": 0}, "on_each_pair's_order": {"agree": 1, "disagree": 0}, "mean_difference": -0.05, "mean_absolute_difference_as_percent_of_the_mean_size": 7.1, "mean_absolute_difference_in_changes_between_members_as_percent_of_their_mean_size": 7.1}}}]}